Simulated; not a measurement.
{"material": "Pna2₁ CdP₂(100) on F-43m CdS(110)", "family": "junctions of semiconductors and insulators", "design": {"substrate": "CdS F-43m", "film": "CdP2", "fit": 1}, "method": "One abrupt interface between two stoichiometric slabs in vacuum, at 0 K, with the film strained to the substrate. Indices are on the axes of each space group's standard setting. Each crystal was relaxed beforehand in r²SCAN+rVV10 in VASP. The learned potential PET-MAD ranked its faces and endings, and with D3 chose the arrangement, and but for magnetic metals and some other magnets set the film's thinning and inner displacements and each slab's far face, which DFT holds as they are. r²SCAN+rVV10 in our DFT code (PAW, 480 eV, dipole correction) relaxed up to 6 Å on each side of the interface, and the same atoms of each slab alone, for up to three pairs of endings. The values are those of the pair with the highest work of separation less the cost of its two cuts, which is the potential's less what the bare slabs gain in DFT. Band edges are those of the unstrained bulk crystals in HSE06, plus any spin–orbit shift from r²SCAN in VASP, lined up by the atoms' potentials in each slab's middle, and followed to the interface along any field there.", "check_against_measurements": {"summary": "The valence offsets were compared with published measurements on 103 pairs, whatever face was measured, and the conduction offsets on 40, many of them derived from measured gaps. They were 0.91 and 0.93 eV off (root mean square). Half of the valence offsets were within 0.38 eV, but 19 missed by over 1 eV, and the worst by 3.9 eV. Sorted afterwards, those with a face that is said to be made neutral by a partly filled plane, or with a warning of a field, did no better than predicting no change, and those with a gap of over 6 eV were about 1.2 eV off. The work and the dipole are unchecked. About a fifth of the library was added after this comparison: most of its magnets, ordered alloys and semimetals, every crystal of over 24 atoms, and those with Pr, Nd or a noble gas.", "properties": {"valence offset": {"bar": "missed, with a mean error in a change of 0.92 eV, against a bar of 0.35 and 1.76 for predicting no change", "least_change_taken_as_resolved": "0.95 eV"}, "conduction offset": {"bar": "missed, with a mean error in a change of 0.70 eV, against a bar of 0.35 and 1.42 for predicting no change", "least_change_taken_as_resolved": "0.95 eV"}}}, "known_limit": "Our DFT code often warns that a k-mesh, which is shifted off Γ, lacks the crystal's symmetry. For 107 bulk crystals with that warning, the HSE06 gaps were within 0.1 eV of VASP's. Its effect on the slabs is untested.", "warnings": ["Nothing tests how far the two crystals would react in time, or whether this interface could be grown. Other faces, endings or oxygen contents can give very different values."], "substrate": {"formula": "CdS", "space_group": "F-43m", "lattice_lengths_A": [5.862, 5.862, 5.862], "face": "(110)", "cells_in_the_ending": 1, "outer_planes_before_relaxing": "CdS, CdS at 2.1 Å", "on_the_relaxed_bare_face": "each element's outermost atom lies at a depth of 0.0 Å for S and 0.7 Å for Cd", "hse06_gap_eV": 2.11, "r2scan_rvv10_gap_without_spin_orbit_coupling_eV": 1.5, "spin_orbit_coupling_included": true, "bare_ionisation_energy_eV": 6.7, "bare_electron_affinity_eV": 4.59}, "film": {"formula": "CdP2", "space_group": "Pna2_1", "lattice_lengths_A": [9.919, 5.402, 5.17], "face": "(100)", "cells_in_the_ending": 1, "outer_planes_before_relaxing": "Cd, P at 0.3 Å, P₂ at 1.5 Å, P at 2.7 Å", "on_the_relaxed_bare_face": "each element's outermost atom lies at a depth of 0.0 Å for P and 0.3 Å for Cd", "note": "The lattice lengths are the unstrained crystal's, and the bare levels the strained film's.", "hse06_gap_eV": 2.12, "r2scan_rvv10_gap_without_spin_orbit_coupling_eV": 1.6, "spin_orbit_coupling_included": true, "bare_ionisation_energy_eV": 5.11, "bare_electron_affinity_eV": 2.99}, "fit": "5 cells of CdP₂(100) on 6 of CdS(110), with [012] along [001], in 145.8 Å² and 252 atoms; the film is strained by +4.7% and −0.2% in the plane and −1.9% along its normal", "values": {"valence_offset_eV": 0.99, "conduction_offset_eV": 0.99, "work_of_separation_J_per_m2": 0.44, "shortest_distance_across_A": 2.55, "interface_dipole_eV": -0.6, "alignment": "staggered (type II), with the lower conduction edge in CdS and the higher valence edge in CdP₂"}, "standard_errors": {}, "definitions": {"valence_offset_eV": "The film's valence edge less the substrate's.", "conduction_offset_eV": "The film's conduction edge less the substrate's.", "work_of_separation_J_per_m2": "The energy to part the interface into two relaxed slabs, with the film still strained.", "shortest_distance_across_A": "The shortest distance between an atom of the substrate and one of the film.", "interface_dipole_eV": "How far joining raises the film's levels against the substrate's, from where a common vacuum level puts them."}, "search": ["the learned potential PET-MAD, with D3's dispersion, relaxed 32 placings, and has a work of separation of 0.49 J/m² for this one", "CdS ends, before relaxing and in one cell of its face, in CdS, CdS at 2.1 Å", "CdP₂ ends, before relaxing and in one cell of its face, in Cd, P at 0.3 Å, P₂ at 1.5 Å, P at 2.7 Å"], "other_endings": [], "bonding": "shortest distance across 2.55 Å (Cd–S, the film's atom first); contacts within 1.17 times their covalent radii and 0.7 Å of both atoms' shortest: Cd–S 2.7 per nm² at 2.55–2.78 Å, P–Cd 2.7 per nm² at 2.63–2.65 Å, Cd–Cd 0.7 per nm² at 3.13 Å", "structure": {"cell_A": [[0.0, 11.724, 0.0], [-12.435, 0.0, 0.0], [0.0, 0.0, 53.76]], "symbols": "Cd S Cd S Cd S Cd S Cd S Cd S Cd S Cd S Cd S Cd S Cd S Cd S Cd S Cd S Cd S Cd S Cd S Cd S Cd S Cd S Cd S Cd S Cd S Cd S Cd S Cd S Cd S Cd S Cd S Cd S Cd S Cd S Cd S Cd S Cd S Cd S Cd S Cd S Cd S Cd S Cd S Cd S Cd S Cd S Cd S Cd S Cd S Cd S Cd S Cd S Cd S Cd S Cd S Cd S Cd S Cd S Cd S Cd S Cd S Cd S Cd S Cd S Cd S Cd S Cd S Cd S Cd P P P P Cd Cd P P P P Cd Cd P P P P Cd Cd P P P P Cd Cd P P P P Cd Cd P P P P Cd Cd P P P P Cd Cd P P P P Cd Cd P P P P Cd Cd P P P P Cd Cd P P P P Cd Cd P P P P Cd Cd P P P P Cd Cd P P P P Cd Cd P P P P Cd Cd P P P P Cd Cd P P P P Cd Cd P P P P Cd Cd P P P P Cd Cd P P P P Cd", "substrate_atoms": 132, "positions_from_the_learned_potential_A": [[-8.28, 0.44, 7.4], [-6.21, 1.59, 6.75], [-6.21, 2.96, 8.85], [-8.28, 4.42, 9.02], [-8.29, 0.05, 11.09], [-6.21, 1.51, 10.99], [-6.22, 2.93, 13.1], [-8.29, 4.4, 13.1], [-8.29, 0.0, 15.17], [-6.22, 1.47, 15.17], [-6.22, 2.93, 17.24], [-8.29, 4.4, 17.24], [-8.29, 0.0, 19.31], [-6.22, 1.47, 19.31], [-6.22, 2.93, 21.39], [-8.29, 4.4, 21.39], [-8.25, 11.71, 23.46], [-6.2, 1.46, 23.45], [-6.27, 3.12, 25.36], [-8.49, 4.34, 25.49], [-8.47, 0.65, 27.44], [-6.09, 1.72, 27.49], [-8.28, 6.3, 7.4], [-6.21, 7.45, 6.75], [-6.21, 8.83, 8.85], [-8.28, 10.28, 9.02], [-8.29, 5.91, 11.09], [-6.21, 7.37, 10.99], [-6.22, 8.79, 13.1], [-8.29, 10.26, 13.1], [-8.29, 5.86, 15.17], [-6.22, 7.33, 15.17], [-6.22, 8.79, 17.24], [-8.29, 10.26, 17.24], [-8.29, 5.86, 19.31], [-6.22, 7.33, 19.31], [-6.22, 8.79, 21.39], [-8.29, 10.26, 21.39], [-8.29, 5.87, 23.41], [-6.28, 7.39, 23.51], [-6.23, 8.67, 25.77], [-8.15, 10.46, 25.71], [-8.55, 6.34, 26.99], [-6.15, 6.72, 27.41], [-4.14, 0.44, 7.4], [-2.06, 1.59, 6.75], [-2.07, 2.96, 8.85], [-4.14, 4.42, 9.02], [-4.14, 0.05, 11.09], [-2.07, 1.51, 10.99], [-2.07, 2.93, 13.1], [-4.15, 4.4, 13.1], [-4.15, 0.0, 15.17], [-2.07, 1.47, 15.17], [-2.07, 2.93, 17.24], [-4.15, 4.4, 17.24], [-4.15, 0.0, 19.31], [-2.07, 1.47, 19.31], [-2.07, 2.93, 21.39], [-4.15, 4.4, 21.39], [-4.14, 11.7, 23.43], [-2.09, 1.49, 23.47], [-1.89, 3.06, 25.46], [-4.08, 4.31, 25.34], [-4.11, 0.42, 26.86], [-2.01, 1.55, 27.49], [-4.14, 6.3, 7.4], [-2.06, 7.45, 6.75], [-2.07, 8.83, 8.85], [-4.14, 10.28, 9.02], [-4.14, 5.91, 11.09], [-2.07, 7.37, 10.99], [-2.07, 8.79, 13.1], [-4.15, 10.26, 13.1], [-4.15, 5.86, 15.17], [-2.07, 7.33, 15.17], [-2.07, 8.79, 17.24], [-4.15, 10.26, 17.24], [-4.15, 5.86, 19.31], [-2.07, 7.33, 19.31], [-2.07, 8.79, 21.39], [-4.15, 10.26, 21.39], [-4.22, 5.93, 23.4], [-2.09, 7.28, 23.41], [-2.13, 8.54, 25.59], [-4.14, 10.12, 25.5], [-4.09, 5.14, 27.71], [-2.14, 6.99, 27.58], [-12.43, 0.44, 7.4], [-10.36, 1.59, 6.75], [-10.36, 2.96, 8.85], [-12.43, 4.42, 9.02], [-12.43, 0.05, 11.09], [-10.36, 1.51, 10.99], [-10.36, 2.93, 13.1], [0.0, 4.4, 13.1], [0.0, 0.0, 15.17], [-10.36, 1.47, 15.17], [-10.36, 2.93, 17.24], [0.0, 4.4, 17.24], [0.0, 0.0, 19.31], [-10.36, 1.47, 19.31], [-10.36, 2.93, 21.39], [0.0, 4.4, 21.39], [-0.04, 0.04, 23.39], [-10.37, 1.43, 23.46], [-10.61, 2.88, 25.51], [-12.38, 4.67, 25.7], [-0.24, 11.48, 27.38], [-10.85, 1.53, 27.62], [-12.43, 6.3, 7.4], [-10.36, 7.45, 6.75], [-10.36, 8.83, 8.85], [-12.43, 10.28, 9.02], [-12.43, 5.91, 11.09], [-10.36, 7.37, 10.99], [-10.36, 8.79, 13.1], [0.0, 10.26, 13.1], [0.0, 5.86, 15.17], [-10.36, 7.33, 15.17], [-10.36, 8.79, 17.24], [0.0, 10.26, 17.24], [0.0, 5.86, 19.31], [-10.36, 7.33, 19.31], [-10.36, 8.79, 21.39], [0.0, 10.26, 21.39], [-12.41, 5.89, 23.45], [-10.33, 7.37, 23.47], [-10.27, 9.13, 25.28], [-0.15, 10.12, 25.34], [-12.18, 6.24, 27.81], [-10.29, 8.02, 27.54], [-6.93, 8.79, 46.7], [-9.37, 9.5, 47.01], [-10.08, 7.89, 45.73], [-6.69, 6.51, 45.58], [-8.58, 6.75, 44.51], [-9.42, 4.36, 44.21], [-8.19, 7.86, 42.28], [-7.33, 10.28, 41.98], [-10.43, 7.74, 40.89], [-6.4, 6.65, 40.78], [-10.44, 5.9, 39.65], [-7.94, 5.1, 39.33], [-6.7, 8.61, 37.45], [-9.2, 9.42, 37.13], [-10.14, 7.82, 35.99], [-6.7, 6.56, 35.88], [-8.57, 6.76, 34.8], [-9.43, 4.35, 34.5], [-8.16, 7.83, 32.57], [-7.34, 10.22, 32.34], [-10.45, 7.56, 31.25], [-6.33, 6.8, 31.07], [-10.58, 5.77, 29.91], [-7.99, 5.2, 30.01], [-11.9, 6.45, 46.7], [-1.9, 7.15, 47.01], [-2.62, 5.55, 45.73], [-11.67, 4.17, 45.58], [-1.12, 4.41, 44.51], [-1.96, 2.01, 44.21], [-0.72, 5.52, 42.28], [-12.3, 7.93, 41.98], [-2.97, 5.39, 40.89], [-11.38, 4.31, 40.78], [-2.98, 3.56, 39.65], [-0.48, 2.75, 39.33], [-11.67, 6.27, 37.45], [-1.74, 7.07, 37.13], [-2.67, 5.48, 35.99], [-11.68, 4.22, 35.88], [-1.11, 4.41, 34.8], [-1.97, 2.0, 34.5], [-0.77, 5.46, 32.53], [-12.32, 7.87, 32.29], [-2.98, 5.52, 31.21], [-11.45, 4.17, 31.05], [-2.96, 3.85, 29.77], [-0.42, 2.66, 29.4], [-4.44, 4.1, 46.7], [-6.88, 4.81, 47.01], [-7.59, 3.2, 45.73], [-4.21, 1.82, 45.58], [-6.09, 2.06, 44.51], [-6.93, 11.39, 44.21], [-5.7, 3.17, 42.28], [-4.84, 5.59, 41.98], [-7.95, 3.05, 40.89], [-3.92, 1.96, 40.78], [-7.96, 1.21, 39.65], [-5.45, 0.41, 39.33], [-4.21, 3.92, 37.45], [-6.72, 4.73, 37.13], [-7.65, 3.13, 35.99], [-4.22, 1.87, 35.88], [-6.09, 2.07, 34.8], [-6.94, 11.38, 34.5], [-5.66, 3.18, 32.53], [-4.87, 5.62, 32.26], [-7.99, 2.94, 31.23], [-3.83, 2.16, 30.91], [-8.08, 1.08, 30.04], [-5.58, 0.61, 29.92], [-9.41, 1.76, 46.7], [-11.85, 2.46, 47.01], [-0.13, 0.86, 45.73], [-9.18, 11.2, 45.58], [-11.07, 11.44, 44.51], [-11.9, 9.04, 44.21], [-10.67, 0.83, 42.28], [-9.81, 3.24, 41.98], [-0.49, 0.7, 40.89], [-8.89, 11.34, 40.78], [-0.5, 10.59, 39.65], [-10.43, 9.79, 39.33], [-9.18, 1.58, 37.45], [-11.69, 2.38, 37.13], [-0.19, 0.79, 35.99], [-9.19, 11.25, 35.88], [-11.06, 11.45, 34.8], [-11.92, 9.04, 34.5], [-10.72, 0.78, 32.55], [-9.88, 3.2, 32.29], [-0.42, 0.72, 31.09], [-8.93, 11.21, 31.15], [-0.44, 10.59, 29.88], [-10.42, 9.6, 29.71], [-1.95, 11.14, 46.7], [-4.39, 0.12, 47.01], [-5.11, 10.24, 45.73], [-1.72, 8.86, 45.58], [-3.61, 9.1, 44.51], [-4.44, 6.7, 44.21], [-3.21, 10.21, 42.28], [-2.35, 0.9, 41.98], [-5.46, 10.08, 40.89], [-1.43, 9.0, 40.78], [-5.47, 8.25, 39.65], [-2.97, 7.44, 39.33], [-1.72, 10.96, 37.45], [-4.23, 0.04, 37.13], [-5.16, 10.17, 35.99], [-1.73, 8.91, 35.88], [-3.6, 9.1, 34.8], [-4.46, 6.69, 34.5], [-3.16, 10.34, 32.58], [-2.31, 1.05, 32.13], [-5.44, 10.12, 31.29], [-1.37, 9.08, 31.09], [-5.59, 8.44, 29.85], [-3.11, 7.73, 29.81]], "relaxed_positions_A": [[-8.28, 0.44, 7.4], [-6.21, 1.59, 6.75], [-6.21, 2.96, 8.85], [-8.28, 4.42, 9.02], [-8.29, 0.05, 11.09], [-6.21, 1.51, 10.99], [-6.22, 2.93, 13.1], [-8.29, 4.4, 13.1], [-8.29, 0.0, 15.17], [-6.22, 1.47, 15.17], [-6.22, 2.93, 17.24], [-8.29, 4.4, 17.24], [-8.29, 0.0, 19.31], [-6.22, 1.47, 19.31], [-6.22, 2.93, 21.39], [-8.29, 4.4, 21.39], [-8.25, 11.71, 23.48], [-6.2, 1.46, 23.43], [-6.28, 3.11, 25.37], [-8.49, 4.35, 25.52], [-8.49, 0.62, 27.47], [-6.12, 1.71, 27.48], [-8.28, 6.3, 7.4], [-6.21, 7.45, 6.75], [-6.21, 8.83, 8.85], [-8.28, 10.28, 9.02], [-8.29, 5.91, 11.09], [-6.21, 7.37, 10.99], [-6.22, 8.79, 13.1], [-8.29, 10.26, 13.1], [-8.29, 5.86, 15.17], [-6.22, 7.33, 15.17], [-6.22, 8.79, 17.24], [-8.29, 10.26, 17.24], [-8.29, 5.86, 19.31], [-6.22, 7.33, 19.31], [-6.22, 8.79, 21.39], [-8.29, 10.26, 21.39], [-8.29, 5.85, 23.45], [-6.28, 7.39, 23.49], [-6.23, 8.67, 25.76], [-8.15, 10.45, 25.7], [-8.51, 6.31, 27.13], [-6.1, 6.69, 27.33], [-4.14, 0.44, 7.4], [-2.06, 1.59, 6.75], [-2.07, 2.96, 8.85], [-4.14, 4.42, 9.02], [-4.14, 0.05, 11.09], [-2.07, 1.51, 10.99], [-2.07, 2.93, 13.1], [-4.15, 4.4, 13.1], [-4.15, 0.0, 15.17], [-2.07, 1.47, 15.17], [-2.07, 2.93, 17.24], [-4.15, 4.4, 17.24], [-4.15, 0.0, 19.31], [-2.07, 1.47, 19.31], [-2.07, 2.93, 21.39], [-4.15, 4.4, 21.39], [-4.14, 11.69, 23.45], [-2.08, 1.47, 23.45], [-1.87, 3.04, 25.45], [-4.06, 4.28, 25.33], [-4.12, 0.43, 26.9], [-2.01, 1.55, 27.48], [-4.14, 6.3, 7.4], [-2.06, 7.45, 6.75], [-2.07, 8.83, 8.85], [-4.14, 10.28, 9.02], [-4.14, 5.91, 11.09], [-2.07, 7.37, 10.99], [-2.07, 8.79, 13.1], [-4.15, 10.26, 13.1], [-4.15, 5.86, 15.17], [-2.07, 7.33, 15.17], [-2.07, 8.79, 17.24], [-4.15, 10.26, 17.24], [-4.15, 5.86, 19.31], [-2.07, 7.33, 19.31], [-2.07, 8.79, 21.39], [-4.15, 10.26, 21.39], [-4.22, 5.92, 23.43], [-2.09, 7.28, 23.4], [-2.13, 8.53, 25.6], [-4.14, 10.13, 25.51], [-4.07, 5.08, 27.72], [-2.15, 6.96, 27.57], [-12.43, 0.44, 7.4], [-10.36, 1.59, 6.75], [-10.36, 2.96, 8.85], [-12.43, 4.42, 9.02], [-12.43, 0.05, 11.09], [-10.36, 1.51, 10.99], [-10.36, 2.93, 13.1], [0.0, 4.4, 13.1], [0.0, 0.0, 15.17], [-10.36, 1.47, 15.17], [-10.36, 2.93, 17.24], [0.0, 4.4, 17.24], [0.0, 0.0, 19.31], [-10.36, 1.47, 19.31], [-10.36, 2.93, 21.39], [0.0, 4.4, 21.39], [-0.03, 0.02, 23.41], [-10.36, 1.43, 23.45], [-10.59, 2.87, 25.52], [-12.37, 4.65, 25.69], [-0.26, 11.46, 27.42], [-10.85, 1.51, 27.61], [-12.43, 6.3, 7.4], [-10.36, 7.45, 6.75], [-10.36, 8.83, 8.85], [-12.43, 10.28, 9.02], [-12.43, 5.91, 11.09], [-10.36, 7.37, 10.99], [-10.36, 8.79, 13.1], [0.0, 10.26, 13.1], [0.0, 5.86, 15.17], [-10.36, 7.33, 15.17], [-10.36, 8.79, 17.24], [0.0, 10.26, 17.24], [0.0, 5.86, 19.31], [-10.36, 7.33, 19.31], [-10.36, 8.79, 21.39], [0.0, 10.26, 21.39], [-12.41, 5.89, 23.47], [-10.33, 7.36, 23.46], [-10.27, 9.11, 25.3], [-0.14, 10.12, 25.35], [-12.18, 6.24, 27.83], [-10.28, 8.0, 27.55], [-6.91, 8.81, 46.74], [-9.35, 9.52, 47.05], [-10.07, 7.92, 45.77], [-6.68, 6.53, 45.62], [-8.57, 6.77, 44.55], [-9.4, 4.38, 44.26], [-8.17, 7.88, 42.32], [-7.31, 10.3, 42.02], [-10.42, 7.76, 40.94], [-6.39, 6.67, 40.83], [-10.43, 5.92, 39.7], [-7.93, 5.12, 39.38], [-6.68, 8.63, 37.49], [-9.19, 9.44, 37.17], [-10.12, 7.84, 36.04], [-6.69, 6.58, 35.93], [-8.56, 6.78, 34.84], [-9.42, 4.37, 34.54], [-8.12, 7.81, 32.58], [-7.33, 10.23, 32.38], [-10.44, 7.53, 31.27], [-6.35, 6.77, 31.03], [-10.62, 5.75, 29.91], [-8.01, 5.16, 30.0], [-11.89, 6.47, 46.74], [-1.89, 7.17, 47.05], [-2.61, 5.57, 45.77], [-11.66, 4.19, 45.62], [-1.1, 4.43, 44.55], [-1.94, 2.03, 44.26], [-0.71, 5.54, 42.32], [-12.29, 7.95, 42.02], [-2.96, 5.41, 40.94], [-11.36, 4.33, 40.83], [-2.97, 3.58, 39.7], [-0.47, 2.78, 39.38], [-11.66, 6.29, 37.49], [-1.73, 7.09, 37.17], [-2.66, 5.5, 36.04], [-11.67, 4.24, 35.93], [-1.1, 4.43, 34.84], [-1.96, 2.02, 34.54], [-0.76, 5.48, 32.56], [-12.31, 7.89, 32.31], [-2.99, 5.54, 31.22], [-11.47, 4.15, 31.08], [-2.97, 3.86, 29.8], [-0.46, 2.67, 29.43], [-4.43, 4.12, 46.74], [-6.86, 4.83, 47.05], [-7.58, 3.23, 45.77], [-4.19, 1.85, 45.62], [-6.08, 2.08, 44.55], [-6.92, 11.41, 44.26], [-5.68, 3.2, 42.32], [-4.83, 5.61, 42.02], [-7.93, 3.07, 40.94], [-3.9, 1.98, 40.83], [-7.94, 1.23, 39.7], [-5.44, 0.43, 39.38], [-4.2, 3.95, 37.49], [-6.7, 4.75, 37.17], [-7.63, 3.15, 36.04], [-4.2, 1.89, 35.93], [-6.07, 2.09, 34.84], [-6.93, 11.4, 34.54], [-5.63, 3.2, 32.56], [-4.88, 5.65, 32.29], [-7.99, 2.93, 31.25], [-3.83, 2.15, 30.93], [-8.07, 1.07, 30.05], [-5.57, 0.58, 29.97], [-9.4, 1.78, 46.74], [-11.84, 2.48, 47.05], [-0.12, 0.88, 45.77], [-9.17, 11.22, 45.62], [-11.05, 11.46, 44.55], [-11.89, 9.07, 44.26], [-10.66, 0.85, 42.32], [-9.8, 3.26, 42.02], [-0.47, 0.72, 40.94], [-8.88, 11.36, 40.83], [-0.48, 10.61, 39.7], [-10.42, 9.81, 39.38], [-9.17, 1.6, 37.49], [-11.68, 2.4, 37.17], [-0.17, 0.81, 36.04], [-9.18, 11.27, 35.93], [-11.05, 11.47, 34.84], [-11.9, 9.06, 34.54], [-10.7, 0.77, 32.57], [-9.87, 3.2, 32.32], [-0.41, 0.71, 31.11], [-8.93, 11.18, 31.17], [-0.4, 10.58, 29.9], [-10.39, 9.58, 29.73], [-1.94, 11.16, 46.74], [-4.38, 0.14, 47.05], [-5.09, 10.26, 45.77], [-1.71, 8.88, 45.62], [-3.59, 9.12, 44.55], [-4.43, 6.72, 44.26], [-3.2, 10.23, 42.32], [-2.34, 0.92, 42.02], [-5.45, 10.1, 40.94], [-1.42, 9.02, 40.83], [-5.46, 8.27, 39.7], [-2.95, 7.46, 39.38], [-1.71, 10.98, 37.49], [-4.22, 0.06, 37.17], [-5.15, 10.19, 36.04], [-1.72, 8.93, 35.93], [-3.59, 9.12, 34.84], [-4.44, 6.71, 34.54], [-3.13, 10.32, 32.6], [-2.3, 1.05, 32.16], [-5.42, 10.1, 31.31], [-1.37, 9.05, 31.08], [-5.63, 8.46, 29.83], [-3.15, 7.73, 29.78]], "largest_force_eV_per_A": 0.016}, "run_times": ["structure search with the learned potential PET-MAD and D3 (252 atoms): 437 s on 16 vCPUs (Intel Xeon).", "r²SCAN+rVV10 potentials and edges of a bulk crystal in our DFT code, 2 runs (2 to 12 atoms): 7 to 13 s each on 16 vCPUs (AMD EPYC, Intel Xeon).", "HSE06 band edges of a bulk crystal in our DFT code, 2 runs (2 to 12 atoms): 7 to 13 s each on 16 vCPUs (AMD EPYC, Intel Xeon).", "r²SCAN+rVV10 relaxation of a slab in our DFT code, 3 runs (120 to 252 atoms): 99 to 1,928 s each on 16 vCPUs (AMD EPYC, Intel Xeon).", "r²SCAN+rVV10 single point of a slab in our DFT code, 3 runs (120 to 252 atoms): 121 to 508 s each on 16 vCPUs (Intel Xeon)."]}